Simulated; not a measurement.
{"series": "Ordered monolayers: R–SH → RS* + H*; bare GaN(10-10); 2.43 molecules per nm²", "what_changes": "the tail", "about": "These values are gathered from the members' own records, and the series may have further members that aren't given here. A pair of members is compared in the methods that have both. The methods disagree on it if two put it in opposite orders, each by more than any stated margin, and it's otherwise too close to tell if one is within that margin. Signs are counted likewise. A percentage is null where the mean size is within the margin. Agreement between methods doesn't show that they're right.", "quantities": [{"quantity": "the energy of the equation, per molecule, in eV", "methods_and_checks": ["Plane-wave PAW DFT in VASP 6.6.1, at 0 K with no vibrations. rev-vdW-DF2 relaxed the structures, and r²SCAN+rVV10, optB88-vdW and BEEF-vdW are single points on those. These calculations missed our marks against measured monolayers, as their changes of work function are off by 69 to 87%, mostly too negative, and their energies are unchecked. A second, harder search of 55 random layers found a packing over 0.1 eV lower for 3 of them, by up to 0.3 eV (16%). It moved their changes of work function, which depend strongly on the packing, by about 0.14 eV (12%) on average, and by up to 1.6 eV."], "members": [{"member": "R = ethyl", "rev-vdW-DF2": -2.81, "r²SCAN+rVV10": -3.04, "optB88-vdW": -2.93, "BEEF-vdW": -2.55}, {"member": "R = butyl", "rev-vdW-DF2": -3.0, "r²SCAN+rVV10": -3.23, "optB88-vdW": -3.19, "BEEF-vdW": -2.69}, {"member": "R = 1H,1H,2H,2H-perfluorohexyl", "rev-vdW-DF2": -3.11, "r²SCAN+rVV10": -3.38, "optB88-vdW": -3.42, "BEEF-vdW": -2.92}, {"member": "R = pentafluorophenyl", "rev-vdW-DF2": -3.09, "r²SCAN+rVV10": -3.44, "optB88-vdW": -3.34, "BEEF-vdW": -2.89}, {"member": "R = phenyl", "rev-vdW-DF2": -3.21, "r²SCAN+rVV10": -3.51, "optB88-vdW": -3.4, "BEEF-vdW": -2.75}, {"member": "R = benzyl", "rev-vdW-DF2": -3.16, "r²SCAN+rVV10": -3.44, "optB88-vdW": -3.36, "BEEF-vdW": -2.77}, {"member": "R = octyl", "rev-vdW-DF2": -3.24, "r²SCAN+rVV10": -3.44, "optB88-vdW": -3.55, "BEEF-vdW": -2.99}, {"member": "R = 1H,1H,2H,2H-perfluorodecyl", "rev-vdW-DF2": -3.39, "r²SCAN+rVV10": -3.74, "optB88-vdW": -3.92, "BEEF-vdW": -3.36}, {"member": "R = 11-aminoundecyl", "rev-vdW-DF2": -3.57, "r²SCAN+rVV10": -3.8, "optB88-vdW": -4.02, "BEEF-vdW": -3.2}, {"member": "R = 11-hydroxyundecyl", "rev-vdW-DF2": -3.56, "r²SCAN+rVV10": -3.78, "optB88-vdW": -3.99, "BEEF-vdW": -3.2}, {"member": "R = undec-10-enyl", "rev-vdW-DF2": -3.45, "r²SCAN+rVV10": -3.67, "optB88-vdW": -3.85, "BEEF-vdW": -3.11}, {"member": "R = 12,12,12-trifluorododecyl", "rev-vdW-DF2": -3.61, "r²SCAN+rVV10": -3.85, "optB88-vdW": -4.09, "BEEF-vdW": -3.29}, {"member": "R = biphenyl-4-yl", "rev-vdW-DF2": -3.45, "r²SCAN+rVV10": -3.74, "optB88-vdW": -3.75, "BEEF-vdW": -2.97}, {"member": "R = dodecyl", "rev-vdW-DF2": -3.57, "r²SCAN+rVV10": -3.78, "optB88-vdW": -4.02, "BEEF-vdW": -3.24}, {"member": "R = octadecyl", "rev-vdW-DF2": -4.1, "r²SCAN+rVV10": -4.32, "optB88-vdW": -4.75, "BEEF-vdW": -3.62}], "agreement": {"margin": 0.1, "all methods": {"on_each_member's_sign": {"agree": 15, "disagree": 0}, "on_each_pair's_order": {"agree": 71, "disagree": 5, "too_close_to_tell": 29}}, "r²SCAN+rVV10 against rev-vdW-DF2": {"on_each_member's_sign": {"agree": 15, "disagree": 0}, "on_each_pair's_order": {"agree": 79, "disagree": 0, "too_close_to_tell": 26}, "mean_difference": -0.256, "mean_absolute_difference_as_percent_of_the_mean_size": 7.6, "mean_absolute_difference_in_changes_between_members_as_percent_of_their_mean_size": 15.1}, "optB88-vdW against rev-vdW-DF2": {"on_each_member's_sign": {"agree": 15, "disagree": 0}, "on_each_pair's_order": {"agree": 84, "disagree": 0, "too_close_to_tell": 21}, "mean_difference": -0.351, "mean_absolute_difference_as_percent_of_the_mean_size": 10.5, "mean_absolute_difference_in_changes_between_members_as_percent_of_their_mean_size": 48.6}, "BEEF-vdW against rev-vdW-DF2": {"on_each_member's_sign": {"agree": 15, "disagree": 0}, "on_each_pair's_order": {"agree": 74, "disagree": 4, "too_close_to_tell": 27}, "mean_difference": 0.318, "mean_absolute_difference_as_percent_of_the_mean_size": 9.5, "mean_absolute_difference_in_changes_between_members_as_percent_of_their_mean_size": 38.3}}}, {"quantity": "the change of work function, in eV", "methods_and_checks": ["Plane-wave PAW DFT in VASP 6.6.1, at 0 K with no vibrations. rev-vdW-DF2 relaxed the structures, and r²SCAN+rVV10, optB88-vdW and BEEF-vdW are single points on those. These calculations missed our marks against measured monolayers, as their changes of work function are off by 69 to 87%, mostly too negative, and their energies are unchecked. A second, harder search of 55 random layers found a packing over 0.1 eV lower for 3 of them, by up to 0.3 eV (16%). It moved their changes of work function, which depend strongly on the packing, by about 0.14 eV (12%) on average, and by up to 1.6 eV."], "members": [{"member": "R = ethyl", "rev-vdW-DF2": -0.76, "r²SCAN+rVV10": -0.72, "optB88-vdW": -0.75, "BEEF-vdW": -0.66}, {"member": "R = butyl", "rev-vdW-DF2": -0.88, "r²SCAN+rVV10": -0.85, "optB88-vdW": -0.86, "BEEF-vdW": -0.77}, {"member": "R = 1H,1H,2H,2H-perfluorohexyl", "rev-vdW-DF2": -0.05, "r²SCAN+rVV10": 0.0, "optB88-vdW": -0.04, "BEEF-vdW": 0.05}, {"member": "R = pentafluorophenyl", "rev-vdW-DF2": 0.4, "r²SCAN+rVV10": 0.45, "optB88-vdW": 0.41, "BEEF-vdW": 0.5}, {"member": "R = phenyl", "rev-vdW-DF2": -0.68, "r²SCAN+rVV10": -0.64, "optB88-vdW": -0.67, "BEEF-vdW": -0.6}, {"member": "R = benzyl", "rev-vdW-DF2": -0.36, "r²SCAN+rVV10": -0.29, "optB88-vdW": -0.35, "BEEF-vdW": -0.26}, {"member": "R = octyl", "rev-vdW-DF2": -0.74, "r²SCAN+rVV10": -0.69, "optB88-vdW": -0.72, "BEEF-vdW": -0.64}, {"member": "R = 1H,1H,2H,2H-perfluorodecyl", "rev-vdW-DF2": 0.2, "r²SCAN+rVV10": 0.26, "optB88-vdW": 0.21, "BEEF-vdW": 0.29}, {"member": "R = 11-aminoundecyl", "rev-vdW-DF2": -0.68, "r²SCAN+rVV10": -0.65, "optB88-vdW": -0.67, "BEEF-vdW": -0.58}, {"member": "R = 11-hydroxyundecyl", "rev-vdW-DF2": -0.16, "r²SCAN+rVV10": -0.1, "optB88-vdW": -0.15, "BEEF-vdW": -0.07}, {"member": "R = undec-10-enyl", "rev-vdW-DF2": -0.7, "r²SCAN+rVV10": -0.66, "optB88-vdW": -0.69, "BEEF-vdW": -0.6}, {"member": "R = 12,12,12-trifluorododecyl", "rev-vdW-DF2": -0.6, "r²SCAN+rVV10": -0.55, "optB88-vdW": -0.58, "BEEF-vdW": -0.5}, {"member": "R = biphenyl-4-yl", "rev-vdW-DF2": -0.77, "r²SCAN+rVV10": -0.73, "optB88-vdW": -0.76, "BEEF-vdW": -0.68}, {"member": "R = dodecyl", "rev-vdW-DF2": -0.36, "r²SCAN+rVV10": -0.3, "optB88-vdW": -0.36, "BEEF-vdW": -0.27}, {"member": "R = octadecyl", "rev-vdW-DF2": -0.79, "r²SCAN+rVV10": -0.75, "optB88-vdW": -0.78, "BEEF-vdW": -0.7}], "agreement": {"margin": 0.3, "all methods": {"on_each_member's_sign": {"agree": 10, "disagree": 0, "too_close_to_tell": 5}, "on_each_pair's_order": {"agree": 59, "disagree": 0, "too_close_to_tell": 46}}, "r²SCAN+rVV10 against rev-vdW-DF2": {"on_each_member's_sign": {"agree": 10, "disagree": 0, "too_close_to_tell": 5}, "on_each_pair's_order": {"agree": 59, "disagree": 0, "too_close_to_tell": 46}, "mean_difference": 0.0473, "mean_absolute_difference_as_percent_of_the_mean_size": 8.7, "mean_absolute_difference_in_changes_between_members_as_percent_of_their_mean_size": 3.1}, "optB88-vdW against rev-vdW-DF2": {"on_each_member's_sign": {"agree": 12, "disagree": 0, "too_close_to_tell": 3}, "on_each_pair's_order": {"agree": 61, "disagree": 0, "too_close_to_tell": 44}, "mean_difference": 0.0113, "mean_absolute_difference_as_percent_of_the_mean_size": 2.1, "mean_absolute_difference_in_changes_between_members_as_percent_of_their_mean_size": 1.1}, "BEEF-vdW against rev-vdW-DF2": {"on_each_member's_sign": {"agree": 10, "disagree": 0, "too_close_to_tell": 5}, "on_each_pair's_order": {"agree": 61, "disagree": 0, "too_close_to_tell": 44}, "mean_difference": 0.096, "mean_absolute_difference_as_percent_of_the_mean_size": 17.7, "mean_absolute_difference_in_changes_between_members_as_percent_of_their_mean_size": 1.8}}}]}